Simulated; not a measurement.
{"series": "The size of Mo on a site of Ga in crystals with a gap, at the charge -1", "what_changes": "the host", "about": "These values are gathered from the members' own records, and the series may have further members that aren't given here. A pair of members is compared in the methods that have both. The methods disagree on it if two put it in opposite orders, each by more than any stated margin, and it's otherwise too close to tell if one is within that margin. Signs are counted likewise. A percentage is null where the mean size is within the margin. Agreement between methods doesn't show that they're right.", "quantities": [{"quantity": "the relaxation volume with the Fermi level tied to the valence band's edge, in Å³", "methods_and_checks": ["Plane-wave PAW DFT, from supercells' stresses, with each method on its own lattice. Against measurements, and as a share of their mean size, HSE06 missed the volumes of 12 dopants in Si, Ge, GaAs and diamond by 20% on average, the pressure shifts of 16 levels in Si, Ge, GaAs and InP by 19%, and the traceless dipoles of 6 defects in Si and diamond by 26%, with every clear sign right. Most of those levels' shifts are largely the band's own. No other host was checked, and so no oxide or nitride."], "members": [{"member": "zinc-blende GaAs", "HSE06": 2.0, "DD-r²SCAN": 2.6, "r²SCAN": 2.4}, {"member": "zinc-blende GaP", "HSE06": 0.8, "DD-r²SCAN": 1.2, "r²SCAN": 0.9}], "agreement": {"margin": 0.7, "all methods": {"on_each_member's_sign": {"agree": 2, "disagree": 0}, "on_each_pair's_order": {"agree": 1, "disagree": 0}}, "DD-r²SCAN against HSE06": {"on_each_member's_sign": {"agree": 2, "disagree": 0}, "on_each_pair's_order": {"agree": 1, "disagree": 0}, "mean_difference": 0.5, "mean_absolute_difference_as_percent_of_the_mean_size": 35.7, "mean_absolute_difference_in_changes_between_members_as_percent_of_their_mean_size": 16.7}, "r²SCAN against HSE06": {"on_each_member's_sign": {"agree": 2, "disagree": 0}, "on_each_pair's_order": {"agree": 1, "disagree": 0}, "mean_difference": 0.25, "mean_absolute_difference_as_percent_of_the_mean_size": 17.9, "mean_absolute_difference_in_changes_between_members_as_percent_of_their_mean_size": 25.0}}}]}